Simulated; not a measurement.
{"series": "Ni clusters on bare TiN(100)", "what_changes": "the number of atoms", "about": "These values are gathered from the members' own records, and the series may have further members that aren't given here. A pair of members is compared in the methods that have both. The methods disagree on it if two put it in opposite orders, each by more than any stated margin, and it's otherwise too close to tell if one is within that margin. Signs are counted likewise. A percentage is null where the mean size is within the margin. Agreement between methods doesn't show that they're right.", "quantities": [{"quantity": "binding of the last atom, against a lone adatom, in eV", "methods_and_checks": ["Slab DFT in our DFT code, on the lowest flat and heaped clusters that a search with learned potentials and DFT found. Each semilocal method relaxed those, and any hybrid's or VASP's values are single points. A positive binding is a gain. One that breaks or much stretches a bond of the slab counts as reacted, and is used only where no other was found, or where most clusters react. A cluster is heaped if an atom sits on top of others, or stands over 1.2 Å above one and clearly further from the slab, so an upright one counts. Any other is called flat, and can be tilted, puckered or even three-dimensional. Either may be a saddle. This method missed our own marks against measurements. In r²SCAN+rVV10, dimers' binding on metals had a median error of 47% (0.09 eV; always guessing the measured median gives 34%), too strong in 6 of 14, with the right sign in 10 of 11 changes over 0.1 eV. Lone atoms' binding, nearly all on metals, had a median error of 26% (0.53 eV; always guessing the measured median gives 15%), too strong in 21 of 26, with the right sign in 48 of 62 changes over 0.1 eV. Whether the flat cluster of six is the lower gave the observed wetting in 50 of 59 pairs, and wrongly said 'wets' in 9 and 'does not wet' in 0, while guessing that metals alone are wetted gets 50. No nitride, silica or passivated face was among these. The search can miss a form's lowest cluster, and the slab, its mesh or a sheet's cell can be too small. A search of twice the effort from another seed, on 25 random pairs whose surface mostly stays intact, ended over 0.1 eV lower for 8 of 129 structures and as much higher for 1 (by at most 1.2 eV, or 11% of that one's binding against free atoms). It found 6 forms that the first hadn't, and missed 3. With a denser mesh (and a metal one layer thicker) or a wider sheet, the binding per atom of 12 clusters of four against free atoms moved by at most 0.09 eV (2%). Heaped less flat moved by at most 0.11 eV (10% of its mean size), but for one case whose new search missed the lowest heap, by 2.0 eV."], "members": [{"member": "2 atoms", "r²SCAN+rVV10": 1.15, "RPBE": 1.04}, {"member": "3 atoms", "r²SCAN+rVV10": 0.97, "RPBE": 0.89}, {"member": "4 atoms", "r²SCAN+rVV10": 1.46, "RPBE": 1.39}, {"member": "5 atoms", "r²SCAN+rVV10": 1.56, "RPBE": 1.51}, {"member": "6 atoms", "r²SCAN+rVV10": 1.07, "RPBE": 1.03}], "agreement": {"margin": 0.05, "RPBE against r²SCAN+rVV10": {"on_each_member's_sign": {"agree": 5, "disagree": 0}, "on_each_pair's_order": {"agree": 9, "disagree": 0, "too_close_to_tell": 1}, "mean_difference": -0.07, "mean_absolute_difference_as_percent_of_the_mean_size": 5.6, "mean_absolute_difference_in_changes_between_members_as_percent_of_their_mean_size": 10.8}}}, {"quantity": "energy per atom over the bulk metal, in eV", "methods_and_checks": ["Slab DFT in our DFT code, on the lowest flat and heaped clusters that a search with learned potentials and DFT found. Each semilocal method relaxed those, and any hybrid's or VASP's values are single points. A positive binding is a gain. One that breaks or much stretches a bond of the slab counts as reacted, and is used only where no other was found, or where most clusters react. A cluster is heaped if an atom sits on top of others, or stands over 1.2 Å above one and clearly further from the slab, so an upright one counts. Any other is called flat, and can be tilted, puckered or even three-dimensional. Either may be a saddle. This method missed our own marks against measurements. In r²SCAN+rVV10, dimers' binding on metals had a median error of 47% (0.09 eV; always guessing the measured median gives 34%), too strong in 6 of 14, with the right sign in 10 of 11 changes over 0.1 eV. Lone atoms' binding, nearly all on metals, had a median error of 26% (0.53 eV; always guessing the measured median gives 15%), too strong in 21 of 26, with the right sign in 48 of 62 changes over 0.1 eV. Whether the flat cluster of six is the lower gave the observed wetting in 50 of 59 pairs, and wrongly said 'wets' in 9 and 'does not wet' in 0, while guessing that metals alone are wetted gets 50. No nitride, silica or passivated face was among these. The search can miss a form's lowest cluster, and the slab, its mesh or a sheet's cell can be too small. A search of twice the effort from another seed, on 25 random pairs whose surface mostly stays intact, ended over 0.1 eV lower for 8 of 129 structures and as much higher for 1 (by at most 1.2 eV, or 11% of that one's binding against free atoms). It found 6 forms that the first hadn't, and missed 3. With a denser mesh (and a metal one layer thicker) or a wider sheet, the binding per atom of 12 clusters of four against free atoms moved by at most 0.09 eV (2%). Heaped less flat moved by at most 0.11 eV (10% of its mean size), but for one case whose new search missed the lowest heap, by 2.0 eV."], "members": [{"member": "2 atoms", "r²SCAN+rVV10": 1.61, "RPBE": 1.42}, {"member": "3 atoms", "r²SCAN+rVV10": 1.48, "RPBE": 1.3}, {"member": "4 atoms", "r²SCAN+rVV10": 1.29, "RPBE": 1.11}, {"member": "5 atoms", "r²SCAN+rVV10": 1.16, "RPBE": 0.98}, {"member": "6 atoms", "r²SCAN+rVV10": 1.15, "RPBE": 0.96}], "agreement": {"margin": 0.04, "RPBE against r²SCAN+rVV10": {"on_each_member's_sign": {"agree": 5, "disagree": 0}, "on_each_pair's_order": {"agree": 9, "disagree": 0, "too_close_to_tell": 1}, "mean_difference": -0.184, "mean_absolute_difference_as_percent_of_the_mean_size": 13.8, "mean_absolute_difference_in_changes_between_members_as_percent_of_their_mean_size": 2.4}}}, {"quantity": "heaped less flat, for the whole cluster (positive if flat is lower), in eV", "methods_and_checks": ["Slab DFT in our DFT code, on the lowest flat and heaped clusters that a search with learned potentials and DFT found. Each semilocal method relaxed those, and any hybrid's or VASP's values are single points. A positive binding is a gain. One that breaks or much stretches a bond of the slab counts as reacted, and is used only where no other was found, or where most clusters react. A cluster is heaped if an atom sits on top of others, or stands over 1.2 Å above one and clearly further from the slab, so an upright one counts. Any other is called flat, and can be tilted, puckered or even three-dimensional. Either may be a saddle. This method missed our own marks against measurements. In r²SCAN+rVV10, dimers' binding on metals had a median error of 47% (0.09 eV; always guessing the measured median gives 34%), too strong in 6 of 14, with the right sign in 10 of 11 changes over 0.1 eV. Lone atoms' binding, nearly all on metals, had a median error of 26% (0.53 eV; always guessing the measured median gives 15%), too strong in 21 of 26, with the right sign in 48 of 62 changes over 0.1 eV. Whether the flat cluster of six is the lower gave the observed wetting in 50 of 59 pairs, and wrongly said 'wets' in 9 and 'does not wet' in 0, while guessing that metals alone are wetted gets 50. No nitride, silica or passivated face was among these. The search can miss a form's lowest cluster, and the slab, its mesh or a sheet's cell can be too small. A search of twice the effort from another seed, on 25 random pairs whose surface mostly stays intact, ended over 0.1 eV lower for 8 of 129 structures and as much higher for 1 (by at most 1.2 eV, or 11% of that one's binding against free atoms). It found 6 forms that the first hadn't, and missed 3. With a denser mesh (and a metal one layer thicker) or a wider sheet, the binding per atom of 12 clusters of four against free atoms moved by at most 0.09 eV (2%). Heaped less flat moved by at most 0.11 eV (10% of its mean size), but for one case whose new search missed the lowest heap, by 2.0 eV."], "members": [{"member": "3 atoms", "r²SCAN+rVV10": 0.32, "RPBE": -0.02}, {"member": "4 atoms", "r²SCAN+rVV10": 0.19, "RPBE": -0.12}, {"member": "5 atoms", "r²SCAN+rVV10": -0.58, "RPBE": -0.8}, {"member": "6 atoms", "r²SCAN+rVV10": -0.52, "RPBE": -0.8}], "agreement": {"margin": 0.05, "RPBE against r²SCAN+rVV10": {"on_each_member's_sign": {"agree": 2, "disagree": 1, "too_close_to_tell": 1}, "on_each_pair's_order": {"agree": 5, "disagree": 0, "too_close_to_tell": 1}, "mean_difference": -0.288, "mean_absolute_difference_as_percent_of_the_mean_size": 71.4, "mean_absolute_difference_in_changes_between_members_as_percent_of_their_mean_size": 11.4}}}]}